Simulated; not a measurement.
{"material": "P6₃/mmc Ti₂GaN(0001) on R-3c NdAlO₃(10-11)", "family": "metals on semiconductors and insulators", "design": {"substrate": "NdAlO3", "film": "Ti2GaN", "fit": 1}, "method": "One abrupt interface between two stoichiometric slabs in vacuum, at 0 K, with the film strained to the substrate. Indices are on the axes of each space group's standard setting. Each crystal was relaxed beforehand in r²SCAN+rVV10 in VASP. The learned potential PET-MAD ranked its faces and endings, and with D3 chose the arrangement, and but for magnetic metals and some other magnets set the film's thinning and inner displacements and each slab's far face, which DFT holds as they are. r²SCAN+rVV10 in our DFT code (PAW, 480 eV, dipole correction) relaxed up to 6 Å on each side of the interface, and the same atoms of each slab alone, for up to three pairs of endings. The values are those of the pair with the highest work of separation less the cost of its two cuts, which is the potential's less what the bare slabs gain in DFT. Band edges are those of the unstrained bulk crystals in HSE06, plus any spin–orbit shift from r²SCAN in VASP, lined up by the atoms' potentials in each slab's middle, and followed to the interface along any field there.", "check_against_measurements": {"summary": "The barriers were compared with published measurements on 249 pairs, whatever face was measured and with a pair's two barriers related by its measured gap, and were 0.45 eV off for electrons and 0.53 for holes (root mean square), with the largest misses on wide gaps. Their differences between two substrates under one metal beat predicting none, though for electrons only narrowly without the gaps of over 5 eV, but those between two metals on one substrate didn't: they were 0.44 eV off against 0.38, though 70% of those measured at 0.2 eV or more had the right sign. The works were compared with those of 62 pairs, mostly from liquid drops on ceramics or glass and then raised by 28% (the median by which the solid metals' calculated surface energies exceed their liquids' measured surface tensions), and were 0.76 J/m² too high on average, most of all on nitrides, SiC and diamond, and their differences were worse than predicting none (1.04 against 0.54 J/m²). The dipole is unchecked. Where two metals' barriers were calculated to differ by 0.65 eV or more, the measured difference was typically a third of that, so a ranking of metals is the calculation's, and may not hold in real contacts. The 25 electron barriers that were calculated at 0.6 eV or less, with 1.5 eV or more for holes, were 0.5 eV too low on average. About a fifth of the library was added after this comparison: most of its magnets, ordered alloys and semimetals, every crystal of over 24 atoms, and those with Pr, Nd or a noble gas. Eleven electron barriers with those metals, seven of them Cr's, were then 0.77 eV off, or 0.43 without Cr on BN, which was 2.2 eV too low. Three more were stopped unfinished.", "properties": {"electron barrier": {"bar": "missed, with an error in a change of substrate of 0.63 eV, against a bar of 0.40 and 1.31 for predicting no change", "least_change_taken_as_resolved": "0.65 eV"}, "hole barrier": {"bar": "missed, with an error in a change of substrate of 0.80 eV, against a bar of 0.40 and 1.71 for predicting no change", "least_change_taken_as_resolved": "0.8 eV"}}, "failed": {"a barrier's change between two metals on one substrate": "an error of 0.44 eV, against a bar of 0.40 and 0.38 for predicting no change", "work of separation": "an error in a change of 1.04 J/m², against a bar of 0.45 and 0.54 for predicting no change"}}, "known_limit": "Against measurements of liquid metals on crystals with a gap, this method's works of separation did worse than predicting no change. They are those of ideal, clean faces, and can be many times the measured ones, above all on diamond, SiC and nitrides.", "warnings": ["The 4f electrons of Nd are held in the core, as for a trivalent atom, by pslibrary's PAW files with an added f projector that was set by agreement with VASP.", "In real NdAlO₃, 4f levels can lie inside this gap, which may then be narrower by half an eV or more, and neither code has them.", "Nothing tests how far the two crystals would react in time, or whether this interface could be grown. Other faces, endings or oxygen contents can give very different values."], "caution": "Some of these results are doubtful; see the notes after them.", "substrate": {"formula": "NdAlO3", "space_group": "R-3c", "lattice_lengths_A": [5.316, 5.316, 12.875], "face": "(10-11)", "cells_in_the_ending": 2, "outer_planes_before_relaxing": "NdO₃, Al₂ at 1.1 Å, Nd₂O₄ at 2.1 Å, O₂ at 2.4 Å", "on_the_relaxed_bare_face": "each element's outermost atom lies at a depth of 0.0 Å for O, 0.3 Å for Nd and 1.5 Å for Al", "hse06_gap_eV": 5.68, "r2scan_rvv10_gap_without_spin_orbit_coupling_eV": 4.71, "spin_orbit_coupling_included": true, "bare_ionisation_energy_eV": 7.33, "bare_electron_affinity_eV": 1.66}, "film": {"formula": "Ti2GaN", "space_group": "P6_3/mmc", "lattice_lengths_A": [2.993, 2.993, 13.243], "face": "(0001)", "cells_in_the_ending": 1, "outer_planes_before_relaxing": "Ti, N at 1.2 Å, Ti at 2.3 Å", "on_the_relaxed_bare_face": "each element's outermost atom lies at a depth of 0.0 Å for Ti, 1.1 Å for N and 4.4 Å for Ga", "note": "The lattice lengths are the unstrained crystal's, and the bare levels the strained film's.", "bare_work_function_eV": 4.9}, "fit": "6 cells of Ti₂GaN(0001) on 2 of NdAlO₃(10-11), with [1-100] along [1-210], in 48.5 Å² and 138 atoms; the film is strained by +2.5% and +1.5% in the plane and −1.1% along its normal", "values": {"electron_barrier_eV": 1.62, "hole_barrier_eV": 4.06, "work_of_separation_J_per_m2": 1.91, "shortest_distance_across_A": 2.03, "interface_dipole_eV": 1.63}, "standard_errors": {}, "definitions": {"electron_barrier_eV": "The substrate's conduction edge less the Fermi level.", "hole_barrier_eV": "The Fermi level less the substrate's valence edge.", "work_of_separation_J_per_m2": "The energy to part the interface into two relaxed slabs, with the film still strained.", "shortest_distance_across_A": "The shortest distance between an atom of the substrate and one of the film.", "interface_dipole_eV": "How far joining raises the film's levels against the substrate's, from where a common vacuum level puts them."}, "search": ["the learned potential PET-MAD, with D3's dispersion, relaxed 32 placings of 2 pairs of endings, and has a work of separation of 2.30 J/m² for this one", "NdAlO₃(10-11) is made neutral by a partly filled outer plane, and ends, before relaxing and in 2 cells of its face, in NdO₃, Al₂ at 1.1 Å, Nd₂O₄ at 2.1 Å, O₂ at 2.4 Å", "Ti₂GaN ends, before relaxing and in one cell of its face, in Ti, N at 1.2 Å, Ti at 2.3 Å", "the potential has no spin, and was given La in place of Nd"], "other_endings": ["in the same DFT with Ti₂GaN ending in Ga, Ti at 2.2 Å, which ranks 0.35 J/m² behind: electron barrier 2.24 eV, hole barrier 3.43 eV, dipole +0.33 eV and work of separation 1.57 J/m², with a bare work function of 4.22 eV for Ti₂GaN and Ga–O nearest across (its joined cell's furthest atom, of Ga, moved 0.91 Å; less sure, for a rearranged bare slab)"], "bonding": "shortest distance across 2.03 Å (Ti–O, the film's atom first); contacts within 1.17 times their covalent radii and 0.7 Å of both atoms' shortest: Ti–O 14.4 per nm² at 2.03–2.31 Å, Ti–Nd 2.1 per nm² at 2.38 Å, Ti–Al 4.1 per nm² at 2.71–2.75 Å", "structure": {"cell_A": [[-2.678, 4.592, 0.0], [-7.874, -4.592, 0.0], [0.0, 0.0, 46.08]], "symbols": "Nd O O O Al Al O O Nd O Nd O O O Al Al O O Nd O Nd O O O Al Al O O Nd O Nd O O O Al Al O O Nd O Nd O O O Al Al O O Nd O Nd O O O Al Al O O Nd O Nd O O O Al Al O O Nd O Nd O O O Al Al O O Nd O Nd O O O Al Al O O O Nd Ga Ti N Ti Ga Ti N Ti Ga Ti N Ti Ga Ti N Ti Ga Ti N Ti Ga Ti N Ti Ga Ti N Ti Ga Ti N Ti Ga Ti N Ti Ga Ti N Ti Ga Ti N Ti Ga Ti N Ti", "substrate_atoms": 90, "positions_from_the_learned_potential_A": [[-2.86, -1.52, 7.04], [-4.06, 0.63, 7.25], [-3.16, 3.21, 7.39], [-4.78, -2.65, 6.8], [-7.96, 1.47, 8.35], [-2.91, 1.62, 8.27], [-2.58, -0.17, 9.11], [-7.94, -0.11, 9.08], [-2.79, 4.51, 9.24], [-6.59, 2.18, 9.27], [-5.33, -0.05, 9.28], [-1.41, 2.09, 9.23], [-4.03, 2.07, 9.6], [-6.58, -2.41, 9.31], [-2.69, -1.57, 10.42], [-8.0, -1.59, 10.23], [-4.11, -0.71, 11.29], [-9.37, -0.77, 11.28], [-8.03, 1.45, 11.48], [-1.47, -0.68, 11.51], [-2.68, 1.47, 11.48], [-6.74, -0.7, 11.43], [-5.46, 1.58, 11.66], [-7.95, -3.03, 11.58], [-2.74, 4.52, 12.54], [-5.35, -0.06, 12.55], [-5.34, -1.72, 13.46], [-2.74, 2.87, 13.46], [-5.38, 3.02, 13.66], [-9.19, 0.51, 13.66], [-7.97, -1.57, 13.66], [-3.91, 0.51, 13.66], [-6.55, 0.65, 13.86], [-1.27, 0.65, 13.86], [-8.0, 1.49, 14.74], [-2.72, 1.49, 14.74], [-6.76, -2.26, 15.62], [-4.16, 2.33, 15.62], [-2.74, 4.56, 15.83], [-4.12, -2.11, 15.83], [-5.34, -0.04, 15.83], [-1.53, 2.48, 15.83], [-7.97, 0.11, 16.03], [-2.7, 0.11, 16.03], [-5.36, 3.03, 16.91], [-7.95, -1.56, 16.91], [-7.93, -3.23, 17.79], [-5.34, 1.36, 17.79], [-7.97, 1.5, 17.99], [-3.91, 3.58, 17.99], [-2.7, 1.5, 17.99], [-6.51, -1.01, 17.99], [-9.15, -0.86, 18.2], [-3.87, -0.86, 18.2], [-2.72, 4.57, 19.08], [-5.32, -0.02, 19.08], [-1.49, 0.82, 19.96], [-6.76, 0.82, 19.96], [-5.34, 3.04, 20.16], [-6.72, -3.63, 20.16], [-7.93, -1.55, 20.16], [-4.12, 0.96, 20.16], [-2.7, 3.19, 20.37], [-5.3, -1.41, 20.37], [-5.29, -3.05, 21.26], [-2.7, 1.53, 21.24], [-2.69, -0.07, 22.25], [-7.92, -0.08, 22.26], [-0.04, -0.01, 22.37], [-6.59, 2.17, 22.39], [-5.29, 0.01, 22.37], [-1.3, 2.16, 22.33], [-3.95, 2.24, 22.49], [-6.51, -2.36, 22.52], [-2.66, -1.54, 23.52], [-7.92, -1.56, 23.39], [-4.06, -0.71, 24.47], [-9.3, -0.8, 24.45], [-5.22, -3.01, 24.6], [-1.38, -0.66, 24.48], [-2.72, 1.5, 24.49], [-6.64, -0.74, 24.63], [-5.36, 1.55, 24.63], [-7.93, -3.1, 24.58], [-2.79, 4.5, 25.6], [-5.23, 0.09, 25.66], [-4.66, -1.9, 27.09], [-2.72, 2.92, 26.69], [-9.3, 0.64, 26.75], [-8.05, -1.6, 26.44], [-4.49, -1.8, 39.28], [-8.04, 1.26, 37.14], [-6.28, 1.26, 36.01], [-4.5, -1.8, 34.88], [-8.03, 1.26, 32.76], [-4.46, -1.8, 30.63], [-6.29, 1.27, 29.43], [-8.09, 1.27, 28.33], [-7.11, -3.33, 39.28], [-2.79, 4.32, 37.14], [-8.91, -0.27, 36.01], [-7.12, -3.33, 34.88], [-2.78, 4.32, 32.76], [-7.12, -3.36, 30.7], [-8.94, -0.21, 29.63], [-2.74, 4.33, 28.32], [-7.14, -0.27, 39.28], [-8.01, -1.8, 37.14], [-6.25, -1.8, 36.01], [-7.15, -0.27, 34.88], [-8.01, -1.8, 32.76], [-7.11, -0.21, 30.68], [-6.18, -1.82, 29.63], [-8.0, -1.77, 28.82], [-1.86, -0.27, 39.28], [-5.41, 2.79, 37.14], [-3.66, 2.79, 36.01], [-1.87, -0.27, 34.88], [-5.41, 2.79, 32.76], [-1.91, -0.3, 30.55], [-3.68, 2.8, 29.38], [-5.56, 2.77, 28.24], [-1.89, 2.79, 39.28], [-2.76, 1.26, 37.14], [-1.0, 1.26, 36.01], [-1.9, 2.79, 34.88], [-2.76, 1.26, 32.76], [-1.97, 2.78, 30.65], [-1.03, 1.2, 29.57], [-2.65, 1.38, 28.2], [-4.51, 1.26, 39.28], [-5.39, -0.27, 37.14], [-3.63, -0.27, 36.01], [-4.52, 1.26, 34.88], [-5.38, -0.27, 32.76], [-4.5, 1.27, 30.52], [-3.62, -0.26, 29.36], [-5.4, -0.36, 28.35]], "relaxed_positions_A": [[-2.86, -1.52, 7.04], [-4.06, 0.63, 7.25], [-3.16, 3.21, 7.39], [-4.78, -2.65, 6.8], [-7.96, 1.47, 8.35], [-2.91, 1.62, 8.27], [-2.58, -0.17, 9.11], [-7.94, -0.11, 9.08], [-2.79, 4.51, 9.24], [-6.59, 2.18, 9.27], [-5.33, -0.05, 9.28], [-1.41, 2.09, 9.23], [-4.03, 2.07, 9.6], [-6.58, -2.41, 9.31], [-2.69, -1.57, 10.42], [-8.0, -1.59, 10.23], [-4.11, -0.71, 11.29], [-9.37, -0.77, 11.28], [-8.03, 1.45, 11.48], [-1.47, -0.68, 11.51], [-2.68, 1.47, 11.48], [-6.74, -0.7, 11.43], [-5.46, 1.58, 11.66], [-7.95, -3.03, 11.58], [-2.74, 4.52, 12.54], [-5.35, -0.06, 12.55], [-5.34, -1.72, 13.46], [-2.74, 2.87, 13.46], [-5.38, 3.02, 13.66], [-9.19, 0.51, 13.66], [-7.97, -1.57, 13.66], [-3.91, 0.51, 13.66], [-6.55, 0.65, 13.86], [-1.27, 0.65, 13.86], [-8.0, 1.49, 14.74], [-2.72, 1.49, 14.74], [-6.76, -2.26, 15.62], [-4.16, 2.33, 15.62], [-2.74, 4.56, 15.83], [-4.12, -2.11, 15.83], [-5.34, -0.04, 15.83], [-1.53, 2.48, 15.83], [-7.97, 0.11, 16.03], [-2.7, 0.11, 16.03], [-5.36, 3.03, 16.91], [-7.95, -1.56, 16.91], [-7.93, -3.23, 17.79], [-5.34, 1.36, 17.79], [-7.97, 1.5, 17.99], [-3.91, 3.58, 17.99], [-2.7, 1.5, 17.99], [-6.51, -1.01, 17.99], [-9.15, -0.86, 18.2], [-3.87, -0.86, 18.2], [-2.72, 4.57, 19.08], [-5.32, -0.02, 19.08], [-1.49, 0.82, 19.96], [-6.76, 0.82, 19.96], [-5.34, 3.04, 20.16], [-6.72, -3.63, 20.16], [-7.93, -1.55, 20.16], [-4.12, 0.96, 20.16], [-2.7, 3.19, 20.37], [-5.3, -1.41, 20.37], [-5.26, -3.07, 21.26], [-2.68, 1.51, 21.24], [-2.66, -0.15, 22.15], [-7.87, -0.16, 22.16], [-0.03, -0.02, 22.34], [-6.51, 2.1, 22.33], [-5.27, 0.01, 22.34], [-1.21, 2.09, 22.26], [-3.87, 2.19, 22.53], [-6.43, -2.41, 22.57], [-2.62, -1.55, 23.46], [-7.89, -1.58, 23.35], [-4.07, -0.69, 24.37], [-9.3, -0.77, 24.32], [-5.15, -2.97, 24.6], [-1.38, -0.59, 24.39], [-2.7, 1.48, 24.52], [-6.65, -0.7, 24.59], [-5.36, 1.58, 24.62], [-7.97, -3.05, 24.56], [-2.74, 4.52, 25.48], [-5.23, 0.09, 25.6], [-4.61, -1.87, 26.98], [-2.65, 2.94, 26.55], [-9.19, 0.66, 26.59], [-8.08, -1.54, 26.33], [-4.45, -1.78, 39.2], [-8.0, 1.28, 37.07], [-6.24, 1.29, 35.94], [-4.46, -1.78, 34.81], [-7.99, 1.28, 32.69], [-4.42, -1.77, 30.54], [-6.24, 1.3, 29.35], [-8.04, 1.29, 28.22], [-7.07, -3.31, 39.2], [-2.75, 4.35, 37.07], [-8.86, -0.25, 35.94], [-7.08, -3.31, 34.81], [-2.74, 4.35, 32.69], [-7.07, -3.34, 30.62], [-8.88, -0.22, 29.52], [-2.68, 4.36, 28.23], [-7.1, -0.25, 39.2], [-7.97, -1.78, 37.07], [-6.21, -1.78, 35.94], [-7.11, -0.25, 34.81], [-7.97, -1.78, 32.69], [-7.07, -0.18, 30.61], [-6.16, -1.8, 29.53], [-7.95, -1.78, 28.69], [-1.82, -0.25, 39.2], [-5.37, 2.81, 37.07], [-3.62, 2.82, 35.94], [-1.83, -0.25, 34.81], [-5.37, 2.82, 32.69], [-1.86, -0.28, 30.47], [-3.64, 2.83, 29.3], [-5.53, 2.83, 28.16], [-1.85, 2.82, 39.2], [-2.72, 1.28, 37.07], [-0.96, 1.29, 35.94], [-1.86, 2.82, 34.81], [-2.72, 1.28, 32.69], [-1.93, 2.81, 30.59], [-0.99, 1.24, 29.5], [-2.63, 1.41, 28.17], [-4.47, 1.28, 39.2], [-5.35, -0.25, 37.07], [-3.59, -0.25, 35.94], [-4.48, 1.29, 34.81], [-5.34, -0.25, 32.69], [-4.46, 1.28, 30.46], [-3.57, -0.23, 29.3], [-5.36, -0.34, 28.27]], "largest_force_eV_per_A": 0.055}, "notes_on_the_results": {"warnings": ["NdAlO₃'s bare levels, and so the dipole, are those of its partly filled plane, and may be far from a real surface's. So may the line-up, where the crystals hardly bond.", "The crystals have begun to react or mix, and the values include that. These atoms have lost at least half of their shortest bonds to their own crystal, and are bonded to the other: 1 O of NdAlO₃ (from Al to Ti).", "Alone, the slab of NdAlO₃ has rearranged, moving an atom of O by 1.4 Å. Its bare levels are that slab's, and the work is measured against it."]}, "run_times": ["structure search with the learned potential PET-MAD and D3 (138 atoms): 334 s on 16 vCPUs (Intel Xeon).", "r²SCAN+rVV10 potentials and edges of a bulk crystal in our DFT code (10 atoms): 5 s on 16 vCPUs (AMD EPYC).", "HSE06 band edges of a bulk crystal in our DFT code (10 atoms): 22 s on 16 vCPUs (AMD EPYC).", "r²SCAN+rVV10 relaxation of a slab in our DFT code, 5 runs (48 to 138 atoms): 36 to 474 s each on 16 vCPUs (AMD EPYC).", "r²SCAN+rVV10 single point of a slab in our DFT code, 5 runs (48 to 138 atoms): 16 to 433 s each on 16 vCPUs (Intel Xeon)."]}